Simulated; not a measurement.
{"formula": "BaAgAl2Sn", "space_group": "I4mm", "property": "Bader charges", "method": {"name": "r²SCAN, with Bader's analysis of the density", "program": "our DFT code", "known_error": "In our tests on over 100 crystals, our DFT code's and VASP's mean charges of an element differed by 0.01 e in the median, and by about 0.3 e at most, in perchlorates, where our DFT code's match a calculation with all the electrons."}, "notes": ["A Bader charge is not an oxidation state: in a salt it's usually smaller, and in an alloy it also counts how the atoms share the space.", "Our own script averages the atoms' charges, and gives any maximum of the density on a bond between two like atoms of a non-metal or metalloid to those atoms.", "Electrons between the atoms, as in an electride, count as an atom's unless the density has a maximum there.", "The values leave out spin–orbit coupling."], "values": {"mean_charges_e": {"Ba": 1.23, "Ag": -1.52, "Al": 0.85, "Sn": -1.4}, "mean_basin_volumes_Å3": {"Ba": 27.0, "Ag": 29.9, "Al": 16.1, "Sn": 35.9}}, "structure": {"cell": {"a": 4.556, "c": 12.045}, "sites": [["Ba", "2a", 0, 0, 0], ["Ag", "2a", 0, 0, 0.3696], ["Al", "4b", 0, 0.5, 0.2585], ["Sn", "2a", 0, 0, 0.6132]], "relaxed_in": "r²SCAN", "starting_structure": "a guess, made by putting other elements into another crystal's structure, and relaxing or resizing it with learned potentials"}, "ground_state": {"method": "r²SCAN", "program": "our DFT code", "energy_above_hull_meV_per_atom": 6, "magnetic_order": "none"}, "run_times": {"this_property": ["Our DFT code, r²SCAN single point with Bader charges (5 atoms, 864 k-points): 20 s on 4 vCPUs (AMD EPYC)."]}}